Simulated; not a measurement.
{"material": "P6₃mc CdS(10-10) on P6₃mc InN(0001)A", "family": "junctions of semiconductors and insulators", "design": {"substrate": "InN", "film": "CdS", "fit": 1}, "method": "One abrupt interface between two stoichiometric slabs in vacuum, at 0 K, with the film strained to the substrate. Indices are on the axes of each space group's standard setting. Each crystal was relaxed beforehand in r²SCAN+rVV10 in VASP. The learned potential PET-MAD ranked its faces and endings, and with D3 chose the arrangement, and but for magnetic metals and some other magnets set the film's thinning and inner displacements and each slab's far face, which DFT holds as they are. r²SCAN+rVV10 in our DFT code (PAW, 480 eV, dipole correction) relaxed up to 6 Å on each side of the interface, and the same atoms of each slab alone, for up to three pairs of endings. The values are those of the pair with the highest work of separation less the cost of its two cuts, which is the potential's less what the bare slabs gain in DFT. Band edges are those of the unstrained bulk crystals in HSE06, plus any spin–orbit shift, lined up by the atoms' potentials in each slab's middle, and followed to the interface along any field there. The spin–orbit shifts of InN are HSE06's own, on that build. They're how far the whole zone's edges move, against the mean potential, when the coupling is turned on. The spin–orbit shifts of CdS are from r²SCAN in VASP. A bare slab's levels follow its field only until a band edge reaches the Fermi level, but the dipole follows it all the way, as the joined cell's levels do.", "check_against_measurements": {"summary": "The valence offsets were compared with published measurements on 103 pairs, whatever face was measured, and the conduction offsets on 40, many of them derived from measured gaps. They were 0.91 and 0.93 eV off (root mean square). Half of the valence offsets were within 0.38 eV, but 19 missed by over 1 eV, and the worst by 3.9 eV. Sorted afterwards, those with a face that is said to be made neutral by a partly filled plane, or with a warning of a field, did no better than predicting no change, and those with a gap of over 6 eV were about 1.2 eV off. The work and the dipole are unchecked. About a fifth of the library was added after this comparison: most of its magnets, ordered alloys and semimetals, every crystal of over 24 atoms, and those with Pr, Nd or a noble gas.", "properties": {"valence offset": {"bar": "missed, with a mean error in a change of 0.92 eV, against a bar of 0.35 and 1.76 for predicting no change", "least_change_taken_as_resolved": "0.95 eV"}, "conduction offset": {"bar": "missed, with a mean error in a change of 0.70 eV, against a bar of 0.35 and 1.42 for predicting no change", "least_change_taken_as_resolved": "0.95 eV"}}}, "warnings": ["Nothing tests how far the two crystals would react in time, or whether this interface could be grown. Other faces, endings or oxygen contents can give very different values."], "caution": "Some of these results are doubtful; see the notes after them.", "substrate": {"formula": "InN", "space_group": "P6_3mc", "lattice_lengths_A": [3.54, 3.54, 5.723], "face": "(0001)A", "cells_in_the_ending": 4, "outer_planes_before_relaxing": "N, In₄ at 2.2 Å, N₄ at 2.9 Å", "on_the_relaxed_bare_face": "each element's outermost atom lies at a depth of 0.0 Å for N and 1.2 Å for In", "hse06_gap_eV": 0.68, "r2scan_rvv10_gap_without_spin_orbit_coupling_eV": 0.04, "spin_orbit_coupling_included": true, "bare_ionisation_energy_eV": null, "bare_electron_affinity_eV": null}, "film": {"formula": "CdS", "space_group": "P6_3mc", "lattice_lengths_A": [4.149, 4.149, 6.761], "face": "(10-10)", "cells_in_the_ending": 1, "outer_planes_before_relaxing": "CdS, CdS at 1.2 Å", "on_the_relaxed_bare_face": "each element's outermost atom lies at a depth of 0.0 Å for S and 0.7 Å for Cd", "note": "The lattice lengths are the unstrained crystal's, and the bare levels the strained film's.", "hse06_gap_eV": 2.19, "r2scan_rvv10_gap_without_spin_orbit_coupling_eV": 1.59, "spin_orbit_coupling_included": true, "bare_ionisation_energy_eV": 6.73, "bare_electron_affinity_eV": 4.54}, "fit": "3 cells of CdS(10-10) on 8 of InN(0001)A, with [0001] along [11-20], in 86.8 Å² and 200 atoms; the film is strained by +4.7% and −1.5% in the plane and −1.5% along its normal", "values": {"valence_offset_eV": -0.57, "conduction_offset_eV": 0.94, "work_of_separation_J_per_m2": 1.11, "shortest_distance_across_A": 1.69, "interface_dipole_eV": -0.14, "alignment": "straddling (type I), with the lower conduction edge in InN and the higher valence edge in InN"}, "standard_errors": {}, "definitions": {"valence_offset_eV": "The film's valence edge less the substrate's.", "conduction_offset_eV": "The film's conduction edge less the substrate's.", "work_of_separation_J_per_m2": "The energy to part the interface into two relaxed slabs, with the film still strained.", "shortest_distance_across_A": "The shortest distance between an atom of the substrate and one of the film.", "interface_dipole_eV": "How far joining raises the film's levels against the substrate's, from where a common vacuum level puts them."}, "search": ["the learned potential PET-MAD, with D3's dispersion, relaxed 32 placings of 2 pairs of endings, and has a work of separation of 1.06 J/m² for this one", "InN(0001)A is made neutral by a partly filled outer plane, and ends, before relaxing and in 4 cells of its face, in N, In₄ at 2.2 Å, N₄ at 2.9 Å", "CdS ends, before relaxing and in one cell of its face, in CdS, CdS at 1.2 Å"], "other_endings": ["in the same DFT with InN ending in In₃, N₄ at 0.7 Å, In₄ at 2.9 Å, which ranks 0.24 J/m² behind: valence offset −0.58 eV, conduction offset +0.93 eV, dipole +1.16 eV and work of separation 1.18 J/m², with Cd–N nearest across (its joined cell's furthest atom, of Cd, moved 2.07 Å; less sure, for a field in a slab, next to no gap in the joined cell, states deep in a bare slab's gap, a rearranged joined cell and the start of a reaction or of mixing)"], "bonding": "shortest distance across 1.69 Å (S–N, the film's atom first); contacts within 1.17 times their covalent radii and 0.7 Å of both atoms' shortest: S–N 1.2 per nm² at 1.69 Å, Cd–N 2.3 per nm² at 2.11–2.13 Å, S–In 2.3 per nm² at 2.65–2.80 Å, Cd–In 1.2 per nm² at 2.76 Å", "structure": {"cell_A": [[7.081, 0.0, 0.0], [0.0, 12.264, 0.0], [0.0, 0.0, 56.0]], "symbols": "N N N In In In In N N N N In In In In N N N N In In In In N N N N In In In In N N N N In In In In N N N N In In In In N N N N In In In In N N N N In In In In N N N N In In In In N N N N In In In In N N N N In In In In N N N N In In In In N N N N In In In In N N N N In In In In N N N N In In In In N N N N In In In In N Cd S Cd S Cd S Cd S Cd S Cd S Cd S Cd S Cd S Cd S Cd S Cd S Cd S Cd S Cd S Cd S Cd S Cd S Cd S Cd S Cd S Cd S Cd S Cd S Cd S Cd S Cd S Cd S Cd S Cd S Cd S Cd S Cd S Cd S Cd S Cd S", "substrate_atoms": 128, "positions_from_the_learned_potential_A": [[1.8, 5.08, 6.87], [3.54, 2.08, 6.86], [5.28, 5.09, 6.86], [5.12, 0.9, 7.48], [3.54, 4.08, 7.44], [1.97, 0.91, 7.48], [7.08, 4.3, 7.48], [5.32, 1.03, 9.63], [3.54, 4.09, 9.66], [1.76, 1.03, 9.64], [0.0, 4.07, 9.63], [1.79, 5.1, 10.31], [3.54, 2.06, 10.32], [5.29, 5.1, 10.31], [0.0, 2.04, 10.33], [1.77, 5.11, 12.48], [3.54, 2.04, 12.48], [5.31, 5.11, 12.48], [7.08, 2.04, 12.48], [5.31, 1.02, 13.18], [3.54, 4.09, 13.18], [1.77, 1.02, 13.18], [7.08, 4.09, 13.18], [5.31, 1.02, 15.34], [3.54, 4.09, 15.34], [1.77, 1.02, 15.34], [7.08, 4.09, 15.34], [1.77, 5.11, 16.04], [3.54, 2.04, 16.04], [5.31, 5.11, 16.04], [7.08, 2.04, 16.04], [1.77, 5.11, 18.2], [3.54, 2.04, 18.2], [5.31, 5.11, 18.2], [7.08, 2.04, 18.2], [5.31, 1.02, 18.9], [3.54, 4.09, 18.9], [1.77, 1.02, 18.9], [7.08, 4.09, 18.9], [5.31, 1.02, 21.07], [3.54, 4.09, 21.07], [1.77, 1.02, 21.07], [7.08, 4.09, 21.07], [1.77, 5.11, 21.76], [3.54, 2.04, 21.76], [5.31, 5.11, 21.76], [7.08, 2.04, 21.76], [1.78, 5.04, 23.95], [3.55, 2.05, 23.96], [5.31, 5.15, 23.97], [7.08, 2.03, 23.97], [5.31, 0.99, 24.61], [3.59, 4.07, 24.61], [1.79, 1.05, 24.64], [7.04, 4.08, 24.58], [5.29, 0.94, 26.78], [3.63, 4.08, 26.91], [1.82, 1.06, 26.92], [7.01, 4.08, 26.82], [1.77, 5.04, 27.12], [3.64, 2.02, 27.58], [5.35, 5.26, 27.55], [7.04, 2.01, 27.46], [6.58, 1.83, 29.51], [5.34, 11.22, 6.87], [0.0, 8.21, 6.86], [1.74, 11.22, 6.86], [1.58, 7.03, 7.48], [0.0, 10.22, 7.44], [5.51, 7.04, 7.48], [3.54, 10.44, 7.48], [1.78, 7.16, 9.63], [7.08, 10.22, 9.66], [5.3, 7.16, 9.64], [3.54, 10.2, 9.63], [5.33, 11.23, 10.31], [0.0, 8.2, 10.32], [1.75, 11.23, 10.31], [3.54, 8.17, 10.33], [5.31, 11.24, 12.48], [-0.0, 8.18, 12.48], [1.77, 11.24, 12.48], [3.54, 8.18, 12.48], [1.77, 7.15, 13.18], [7.08, 10.22, 13.18], [5.31, 7.15, 13.18], [3.54, 10.22, 13.18], [1.77, 7.15, 15.34], [7.08, 10.22, 15.34], [5.31, 7.15, 15.34], [3.54, 10.22, 15.34], [5.31, 11.24, 16.04], [-0.0, 8.18, 16.04], [1.77, 11.24, 16.04], [3.54, 8.18, 16.04], [5.31, 11.24, 18.2], [-0.0, 8.18, 18.2], [1.77, 11.24, 18.2], [3.54, 8.18, 18.2], [1.77, 7.15, 18.9], [7.08, 10.22, 18.9], [5.31, 7.15, 18.9], [3.54, 10.22, 18.9], [1.77, 7.15, 21.07], [7.08, 10.22, 21.07], [5.31, 7.15, 21.07], [3.54, 10.22, 21.07], [5.31, 11.24, 21.76], [-0.0, 8.18, 21.76], [1.77, 11.24, 21.76], [3.54, 8.18, 21.76], [5.3, 11.24, 23.91], [7.05, 8.17, 23.93], [1.78, 11.27, 23.97], [3.54, 8.19, 23.92], [1.76, 7.13, 24.45], [7.07, 10.23, 24.53], [5.29, 7.2, 24.67], [3.55, 10.22, 24.58], [1.74, 7.03, 26.56], [7.06, 10.25, 26.69], [5.24, 7.3, 26.88], [3.56, 10.23, 26.78], [5.33, 11.18, 27.49], [0.08, 8.2, 27.42], [1.76, 11.21, 27.26], [3.31, 8.2, 27.5], [1.62, 8.58, 28.86], [4.41, 2.17, 48.42], [2.11, 2.17, 49.14], [1.32, 0.12, 47.93], [5.76, 0.12, 47.84], [4.85, 4.21, 45.43], [2.28, 4.21, 45.51], [1.36, 2.16, 44.32], [5.86, 2.17, 44.32], [4.9, 2.16, 41.96], [2.32, 2.17, 41.96], [1.36, 0.12, 40.78], [5.86, 0.12, 40.78], [4.9, 4.2, 38.42], [2.32, 4.21, 38.42], [1.36, 2.16, 37.24], [5.86, 2.17, 37.24], [4.9, 2.16, 34.88], [2.32, 2.17, 34.88], [1.31, 0.1, 33.76], [5.81, 0.12, 33.63], [4.76, 4.3, 31.36], [2.21, 4.5, 31.23], [1.17, 2.33, 30.69], [4.98, 2.13, 29.93], [4.41, 6.25, 48.42], [2.11, 6.25, 49.14], [1.32, 4.21, 47.93], [5.76, 4.21, 47.84], [4.85, 8.3, 45.43], [2.28, 8.3, 45.51], [1.36, 6.25, 44.32], [5.86, 6.25, 44.32], [4.9, 6.25, 41.96], [2.32, 6.26, 41.96], [1.36, 4.21, 40.78], [5.86, 4.21, 40.78], [4.9, 8.29, 38.42], [2.32, 8.3, 38.42], [1.36, 6.25, 37.24], [5.86, 6.25, 37.24], [4.9, 6.25, 34.88], [2.32, 6.26, 34.88], [1.35, 4.24, 33.72], [5.85, 4.19, 33.63], [4.96, 8.26, 31.18], [2.57, 8.42, 31.85], [1.42, 6.83, 30.26], [5.88, 6.12, 29.99], [4.41, 10.34, 48.42], [2.11, 10.34, 49.14], [1.32, 8.3, 47.93], [5.76, 8.3, 47.84], [4.85, 0.12, 45.43], [2.28, 0.12, 45.51], [1.36, 10.34, 44.32], [5.86, 10.34, 44.32], [4.9, 10.33, 41.96], [2.32, 10.35, 41.96], [1.36, 8.29, 40.78], [5.86, 8.3, 40.78], [4.9, 0.11, 38.42], [2.32, 0.13, 38.42], [1.36, 10.34, 37.24], [5.86, 10.34, 37.24], [4.9, 10.33, 34.88], [2.32, 10.35, 34.88], [1.22, 8.3, 33.95], [5.83, 8.29, 33.61], [4.69, 12.24, 31.37], [2.15, 0.08, 31.32], [1.38, 10.17, 30.32], [5.73, 10.42, 29.96]], "relaxed_positions_A": [[1.8, 5.08, 6.87], [3.54, 2.08, 6.86], [5.28, 5.09, 6.86], [5.12, 0.9, 7.48], [3.54, 4.08, 7.44], [1.97, 0.91, 7.48], [7.08, 4.3, 7.48], [5.32, 1.03, 9.63], [3.54, 4.09, 9.66], [1.76, 1.03, 9.64], [0.0, 4.07, 9.63], [1.79, 5.1, 10.31], [3.54, 2.06, 10.32], [5.29, 5.1, 10.31], [0.0, 2.04, 10.33], [1.77, 5.11, 12.48], [3.54, 2.04, 12.48], [5.31, 5.11, 12.48], [7.08, 2.04, 12.48], [5.31, 1.02, 13.18], [3.54, 4.09, 13.18], [1.77, 1.02, 13.18], [7.08, 4.09, 13.18], [5.31, 1.02, 15.34], [3.54, 4.09, 15.34], [1.77, 1.02, 15.34], [7.08, 4.09, 15.34], [1.77, 5.11, 16.04], [3.54, 2.04, 16.04], [5.31, 5.11, 16.04], [7.08, 2.04, 16.04], [1.77, 5.11, 18.2], [3.54, 2.04, 18.2], [5.31, 5.11, 18.2], [7.08, 2.04, 18.2], [5.31, 1.02, 18.9], [3.54, 4.09, 18.9], [1.77, 1.02, 18.9], [7.08, 4.09, 18.9], [5.31, 1.02, 21.07], [3.54, 4.09, 21.07], [1.77, 1.02, 21.07], [7.08, 4.09, 21.07], [1.77, 5.11, 21.76], [3.54, 2.04, 21.76], [5.31, 5.11, 21.76], [7.08, 2.04, 21.76], [1.79, 5.1, 23.92], [3.54, 2.09, 23.96], [5.32, 5.18, 23.97], [7.12, 2.08, 23.96], [5.32, 1.05, 24.58], [3.57, 4.14, 24.68], [1.8, 1.05, 24.69], [7.09, 4.14, 24.66], [5.33, 1.03, 26.74], [3.61, 4.15, 26.91], [1.84, 1.02, 26.97], [7.09, 4.15, 26.85], [1.81, 5.19, 27.6], [3.64, 2.08, 27.51], [5.37, 5.28, 27.55], [7.08, 2.07, 27.46], [6.56, 1.58, 29.47], [5.34, 11.22, 6.87], [0.0, 8.21, 6.86], [1.74, 11.22, 6.86], [1.58, 7.03, 7.48], [0.0, 10.22, 7.44], [5.51, 7.04, 7.48], [3.54, 10.44, 7.48], [1.78, 7.16, 9.63], [7.08, 10.22, 9.66], [5.3, 7.16, 9.64], [3.54, 10.2, 9.63], [5.33, 11.23, 10.31], [0.0, 8.2, 10.32], [1.75, 11.23, 10.31], [3.54, 8.17, 10.33], [5.31, 11.24, 12.48], [0.0, 8.18, 12.48], [1.77, 11.24, 12.48], [3.54, 8.18, 12.48], [1.77, 7.15, 13.18], [7.08, 10.22, 13.18], [5.31, 7.15, 13.18], [3.54, 10.22, 13.18], [1.77, 7.15, 15.34], [7.08, 10.22, 15.34], [5.31, 7.15, 15.34], [3.54, 10.22, 15.34], [5.31, 11.24, 16.04], [0.0, 8.18, 16.04], [1.77, 11.24, 16.04], [3.54, 8.18, 16.04], [5.31, 11.24, 18.2], [0.0, 8.18, 18.2], [1.77, 11.24, 18.2], [3.54, 8.18, 18.2], [1.77, 7.15, 18.9], [7.08, 10.22, 18.9], [5.31, 7.15, 18.9], [3.54, 10.22, 18.9], [1.77, 7.15, 21.07], [7.08, 10.22, 21.07], [5.31, 7.15, 21.07], [3.54, 10.22, 21.07], [5.31, 11.24, 21.76], [0.0, 8.18, 21.76], [1.77, 11.24, 21.76], [3.54, 8.18, 21.76], [5.33, 11.3, 23.87], [7.08, 8.2, 23.91], [1.8, 11.31, 23.91], [3.58, 8.2, 23.91], [1.79, 7.16, 24.54], [7.09, 10.27, 24.51], [5.33, 7.23, 24.71], [3.58, 10.26, 24.54], [1.82, 7.12, 26.64], [7.08, 10.33, 26.61], [5.34, 7.35, 26.94], [3.65, 10.32, 26.66], [5.38, 11.26, 27.4], [0.19, 8.33, 27.45], [1.82, 11.12, 27.45], [3.42, 8.33, 27.51], [1.79, 9.27, 28.65], [4.24, 1.94, 48.55], [1.93, 1.94, 49.27], [1.14, -0.11, 48.06], [5.58, -0.1, 47.97], [4.67, 3.98, 45.56], [2.11, 3.98, 45.64], [1.18, 1.94, 44.45], [5.68, 1.94, 44.45], [4.72, 1.93, 42.09], [2.14, 1.94, 42.09], [1.18, -0.11, 40.91], [5.68, -0.1, 40.91], [4.72, 3.98, 38.55], [2.14, 3.99, 38.55], [1.18, 1.94, 37.37], [5.68, 1.94, 37.37], [4.72, 1.93, 35.01], [2.14, 1.94, 35.01], [1.14, -0.11, 33.9], [5.65, -0.09, 33.76], [4.69, 4.07, 31.42], [2.14, 3.97, 31.61], [1.09, 1.93, 30.78], [4.98, 1.94, 29.95], [4.24, 6.03, 48.55], [1.93, 6.03, 49.27], [1.14, 3.98, 48.06], [5.58, 3.98, 47.97], [4.67, 8.07, 45.56], [2.11, 8.07, 45.64], [1.18, 6.02, 44.45], [5.68, 6.03, 44.45], [4.72, 6.02, 42.09], [2.14, 6.03, 42.09], [1.18, 3.98, 40.91], [5.68, 3.98, 40.91], [4.72, 8.06, 38.55], [2.14, 8.08, 38.55], [1.18, 6.02, 37.37], [5.68, 6.03, 37.37], [4.72, 6.02, 35.01], [2.14, 6.03, 35.01], [1.14, 4.01, 33.92], [5.66, 3.97, 33.78], [4.67, 8.11, 31.24], [2.16, 7.87, 31.69], [1.31, 6.02, 30.18], [5.67, 5.98, 30.09], [4.24, 10.12, 48.55], [1.93, 10.11, 49.27], [1.14, 8.07, 48.06], [5.58, 8.07, 47.97], [4.67, -0.11, 45.56], [2.11, -0.11, 45.64], [1.18, 10.11, 44.45], [5.68, 10.12, 44.45], [4.72, 10.11, 42.09], [2.14, 10.12, 42.09], [1.18, 8.07, 40.91], [5.68, 8.07, 40.91], [4.72, -0.11, 38.55], [2.14, -0.1, 38.55], [1.18, 10.11, 37.37], [5.68, 10.12, 37.37], [4.72, 10.11, 35.01], [2.14, 10.12, 35.01], [1.08, 8.07, 33.94], [5.62, 8.08, 33.71], [4.61, 12.08, 31.41], [2.06, -0.24, 31.55], [1.07, 9.9, 30.55], [5.57, 10.21, 29.99]], "largest_force_eV_per_A": 0.042}, "notes_on_the_results": {"warnings": ["The slab of InN carries a field, by which its levels are put 0.23 eV lower at the interface than in its middle. The values are less sure for that.", "InN's bare levels, and so the dipole, are those of its partly filled plane, and may be far from a real surface's. So may the line-up, where the crystals hardly bond.", "r²SCAN all but closes InN's gap, so its edges are less sure.", "The joined cell has next to no gap in r²SCAN, so the offsets depend on how the states there are filled.", "The joined cell has rearranged, moving an atom of N in InN by 2.3 Å, and another search could end elsewhere.", "Alone, the slab of InN has rearranged, moving an atom of N by 2.2 Å. Its bare levels are that slab's, and the work is measured against it.", "The comparison with measurements had no search of the whole zone, and took every spin–orbit shift from r²SCAN, so it doesn't test how the edges of InN are found here."], "why_null": "Values of bare_ionisation_energy_eV and bare_electron_affinity_eV that aren't known to be sound are left out."}, "run_times": ["structure search with the learned potential PET-MAD and D3 (200 atoms): 546 s on 16 vCPUs (AMD EPYC).", "r²SCAN+rVV10 potentials and edges of a bulk crystal in our DFT code, 2 runs (4 atoms): 4 to 5 s each on 16 vCPUs (AMD EPYC, Intel Xeon).", "HSE06 band edges of a bulk crystal in our DFT code, 2 runs (4 atoms): 6 to 23 s each on 16 vCPUs (AMD EPYC, Intel Xeon).", "r²SCAN+rVV10 relaxation of a slab in our DFT code, 5 runs (72 to 200 atoms): 39 to 1,134 s each on 16 vCPUs (AMD EPYC, Intel Xeon).", "r²SCAN+rVV10 single point of a slab in our DFT code, 5 runs (72 to 200 atoms): 64 to 397 s each on 16 vCPUs (AMD EPYC, Intel Xeon).", "HSE06 band edges of InN, at listed points and over the zone, in our DFT code (4 atoms): 10 s on 16 vCPUs (AMD EPYC).", "HSE06 band edges of InN over the zone, without and with spin–orbit coupling, each started from r²SCAN, in our DFT code (4 atoms): 100 s on 16 vCPUs (Intel Xeon).", "HSE06 band edges of CdS, at listed points and over the zone, in our DFT code (4 atoms): 12 s on 16 vCPUs (AMD EPYC)."]}